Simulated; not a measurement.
{"series": "The ideal strength of zinc-blende GaAs in tension along [1 1 1], with a guest on 1 of 4 As sites", "what_changes": "the guest", "about": "These values are gathered from the members' own records, and the series may have further members that aren't given here. A pair of members is compared in the methods that have both. The methods disagree on it if two put it in opposite orders, each by more than any stated margin, and it's otherwise too close to tell if one is within that margin. Signs are counted likewise. A percentage is null where the mean size is within the margin. Agreement between methods doesn't show that they're right.", "quantities": [{"quantity": "the peak stress, in GPa", "methods_and_checks": ["The ideal strength is the first peak of the true stress against the engineering strain, along a path that keeps the cell's periodicity and the symmetry that the load leaves. It is an upper bound for a crystal with no defects, and real ones usually fail far below it. But where a guest's first peak comes at under 65% of the strain of the pure host's, its path is followed on, and a clearly higher peak is given in its place, unless the cell keeps a strain of over 5% along the load, or a change in energy of over 0.2 eV, once it's unloaded from there. Each functional followed its own path in VASP 6.6.1 (a patched build), but any value of HSE06's is an estimate from a single point. Earlier instabilities were tested only in the pure host. Values of this sort haven't been checked against measurements."], "members": [{"member": "P", "note": "HSE06's estimate is rough, since on its coarser k-mesh the same estimate of r²SCAN's own stress is 9% off.", "r2SCAN": 13.9, "PBEsol": 13.5, "RPBE": 10.2, "HSE06": 13.8}, {"member": "Sb", "note": "HSE06's estimate is rough, since on its coarser k-mesh the same estimate of r²SCAN's own stress is 8% off.", "r2SCAN": 11.7, "PBEsol": 11.6, "RPBE": 8.49, "HSE06": 11.7}], "agreement": {"margin": 0.2, "all methods": {"on_each_member's_sign": {"agree": 2, "disagree": 0}, "on_each_pair's_order": {"agree": 1, "disagree": 0}}, "PBEsol against r2SCAN": {"on_each_member's_sign": {"agree": 2, "disagree": 0}, "on_each_pair's_order": {"agree": 1, "disagree": 0}, "mean_difference": -0.25, "mean_absolute_difference_as_percent_of_the_mean_size": 2.0, "mean_absolute_difference_in_changes_between_members_as_percent_of_their_mean_size": 13.6}, "RPBE against r2SCAN": {"on_each_member's_sign": {"agree": 2, "disagree": 0}, "on_each_pair's_order": {"agree": 1, "disagree": 0}, "mean_difference": -3.46, "mean_absolute_difference_as_percent_of_the_mean_size": 27.0, "mean_absolute_difference_in_changes_between_members_as_percent_of_their_mean_size": 22.3}, "HSE06 against r2SCAN": {"on_each_member's_sign": {"agree": 2, "disagree": 0}, "on_each_pair's_order": {"agree": 1, "disagree": 0}, "mean_difference": -0.05, "mean_absolute_difference_as_percent_of_the_mean_size": 0.4, "mean_absolute_difference_in_changes_between_members_as_percent_of_their_mean_size": 4.5}}}, {"quantity": "the peak stress's change from the pure host's, in per cent", "methods_and_checks": ["The ideal strength is the first peak of the true stress against the engineering strain, along a path that keeps the cell's periodicity and the symmetry that the load leaves. It is an upper bound for a crystal with no defects, and real ones usually fail far below it. But where a guest's first peak comes at under 65% of the strain of the pure host's, its path is followed on, and a clearly higher peak is given in its place, unless the cell keeps a strain of over 5% along the load, or a change in energy of over 0.2 eV, once it's unloaded from there. Each functional followed its own path in VASP 6.6.1 (a patched build), but any value of HSE06's is an estimate from a single point. Earlier instabilities were tested only in the pure host. Values of this sort haven't been checked against measurements."], "members": [{"member": "P", "note": "HSE06's estimate is rough, since on its coarser k-mesh the same estimate of r²SCAN's own stress is 9% off.", "r2SCAN": 5.6, "PBEsol": 5.1, "RPBE": 6.2}, {"member": "Sb", "note": "HSE06's estimate is rough, since on its coarser k-mesh the same estimate of r²SCAN's own stress is 8% off.", "r2SCAN": -10.9, "PBEsol": -9.5, "RPBE": -11.3}], "agreement": {"margin": 2.0, "all methods": {"on_each_member's_sign": {"agree": 2, "disagree": 0}, "on_each_pair's_order": {"agree": 1, "disagree": 0}}, "PBEsol against r2SCAN": {"on_each_member's_sign": {"agree": 2, "disagree": 0}, "on_each_pair's_order": {"agree": 1, "disagree": 0}, "mean_difference": 0.45, "mean_absolute_difference_as_percent_of_the_mean_size": 11.5, "mean_absolute_difference_in_changes_between_members_as_percent_of_their_mean_size": 11.5}, "RPBE against r2SCAN": {"on_each_member's_sign": {"agree": 2, "disagree": 0}, "on_each_pair's_order": {"agree": 1, "disagree": 0}, "mean_difference": 0.1, "mean_absolute_difference_as_percent_of_the_mean_size": 6.1, "mean_absolute_difference_in_changes_between_members_as_percent_of_their_mean_size": 6.1}}}]}